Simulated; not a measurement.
{"film": "amorphous InGaZnO₄ (cooled at 3 K/ps)", "defect": "one added O", "series": "Added O atoms in amorphous InGaZnO₄ (cooled at 3 K/ps), from site to site", "method": "Plane-wave PAW DFT in our DFT code, at the one k-point (¼, ¼, ¼) and at the film's own fixed lattice. r²SCAN found the structures, with the middle of a smooth cutoff at 330 eV in the searches and then at 540 eV. HSE06, DD-PBE0 and HISS are single points at those structures, at 510 eV. DD-PBE0 has 1/ε∞ = 0.275 of exact exchange, by the film's calculated ε∞, and HISS is a double range-separated hybrid. An even number of electrons was relaxed without spin, and then tested for a lower magnetic state in r²SCAN, but in the hybrids only at a peroxide's saddles with a narrow gap. \"HSE06, relaxed\" is no single point, but has each structure converged again in HSE06. At each charge DFT relaxed starting structures about the site. Where a first round of those gave a form of the wanted sort, with an even number of electrons, a learned potential proposed more. The lowest form of that sort was taken, which needn't be the lowest in the cell. Where hops were searched, it then settled, step by step, into any lower minimum that it reaches with its charge kept, either over less than 0.2 eV or, if that minimum is no hop away, by a way no higher than its lowest hop. The film wasn't annealed about it. At −2 the added O is an oxide ion like the rest, and is taken to be the one that is left over when all O are matched to the perfect film's sites by the least movement. At 0 two O are bonded, as a peroxide. The first starts lay within about 3.5 Å of the chosen O, and were followed wherever they relaxed to. The charge −1, which has one hole within 4.2 Å of the added O, was searched from their forms. A single hole counts as trapped if two atoms have at least 0.45 of its spin in r²SCAN, by Hirshfeld's moments. r²SCAN tends to spread a hole, and to distort the film too little about it. It may find none where a hybrid would, and the hybrids' single points may bind one too weakly. That, or a missed form, would make the correlation energy U too low. So a hole was also relaxed in HSE06 directly, with the metals pushed back from one O near the defect, and the spin set there. It began from r²SCAN's lowest minimum, or from the form with no hole, and r²SCAN's starts may include its result. In \"HSE06, relaxed\", levels and comparisons between sites take the lower of the two forms, unless that hole went over 4.2 Å away. Where it's over 0.1 eV the lower, those comparisons leave out the other methods' values that involve this charge, as a film's means always do. They leave out those values in every method where HSE06's hole didn't stay at the defect, and r²SCAN's lies over 0.2 eV above one that spread or went elsewhere. A hop moves the defect by over 1.5 Å, or changes which anions are bonded to each other. It keeps its charge all the way, and in r²SCAN has a barrier back of at least 0.15 eV. Ways on which the charge leaves for a band weren't aimed at, and don't count. An oxide ion often moves by pushing on the next, so any O within 3 Å of it may make that move. But where the spare's own place moves no more than 1.5 Å, it's called a rearrangement, and isn't ranked among the ion's hops. A peroxide's paths were searched without spin, so a lower one on which its two holes part would be missed. A hop's barrier is r²SCAN's highest saddle over the start, with no zero-point energy or correction for images. Where it has several, those within 0.1 eV of that one were tested too, and some lower ones, as where its prefactor is large. So was every saddle at which a peroxide's bond is over 1.6 Å long, or shared with a third O, as the hybrids raise those. Its rate adds the waiting time over any of them that lengthens the wait by a quarter or more in some method. An untested one may still be the slowest. A rate is along that one way, and counts no time in any minimum but the start. A hop's end may fall further. A single hop may be undone, so these aren't the activation energies of diffusion. Climbing-image nudged elastic bands (NEBs) ran towards the likeliest neighbouring minima. A saddle was sought at each hump, and any that converged was relaxed down both sides, until saddles, or NEBs with no hump, joined the two ends, or a few rounds had run. The lowest hops found are given, with each sort of end in turn. Rates are from harmonic transition-state theory with quantum modes and no thermal expansion, times Skodje and Truhlar's tunnelling factor for a parabolic barrier. A prefactor is one saddle's rate divided by exp(−barrier/kT), so it includes the zero-point energy, which the barrier leaves out. Every method's rate has r²SCAN's prefactor, in which any other mode within 15 cm⁻¹ of zero counts as 15. The modes are the whole cell's, at the lower cutoff. Structures and charges are r²SCAN's. A way that was still unjoined after a few rounds of NEBs was dropped, unless those put it under every joined hop, in which case more were run. In, Ga and Zn count as bonded to O, F or N within 2.65, 2.35 and 2.5 Å, and to Cl within 0.35 more. Two anions are bonded within 2.1 Å, or 2.3 with Cl. A metal's count of O leaves out an added O₂. Its bond to O is broken or made if it passes that length by 0.15 Å on both sides.", "film's_making": "The film is modelled by 8 cubic, periodic and stoichiometric cells of 168 atoms, with no surface and no hydrogen of their own. A learned potential cooled each from a melt, at 3 K/ps from 1,900 to 700 K, at no pressure. r²SCAN relaxed the cells to zero pressure, though a cube keeps a shear stress of about 1 GPa, and aged them: it put a vacancy (neutral, and +2) or a proton at each O, or a hydride beside each metal atom, relaxed, undid that and relaxed again, and kept any form that was over 0.04 eV lower with no O–O or metal–metal bond. A wider search can still find lower ones. A sputtered or ALD film isn't made so, and its structure may differ.", "known_errors": "At 14 sites of seven such defects in two compositions, r²SCAN's search was repeated with about twice the starts and paths. Two, of F and Cl in an O's place, found lower starts and hadn't ended. Of the others' 14 lowest barriers, eight stayed within 0.05 eV, and six fell, by 3 to 23%, so a lower hop is often missed. Converged again in cells four times as large, in r²SCAN at the lower cutoff, 13 barriers moved by 0.06 eV (root mean square; 4% of their mean), and one of them by about 20%. Another, which moves 26 atoms, didn't converge there. At the same structures, 94 r²SCAN barriers, none of them O₂'s, differed in VASP by 0.05 eV (root mean square; 4% of their mean), and the oxide ion's by 9%. Against the RPA at the same structures, 131 barriers of F, Cl, N₂ and the oxide ion differed by 8% in r²SCAN, 4% in HSE06, 5% in DD-PBE0 and 14% in HISS (root mean squares, over their mean of 1.3 eV). But 31 of a peroxide were on average 5% under the RPA's in r²SCAN, and 28% over it in HSE06, 33% in DD-PBE0 and 55% in HISS. These defects' prefactors weren't tested, and nor was the harmonic approximation.", "lab_check": "We know of no measured barrier or rate that is surely this defect's, so these values are unchecked.", "cell": {"atoms": "In24 Ga24 Zn24 O96", "side_Å": 12.8, "film's_density_g/cm³": 5.88}, "site": "cell 8, site 156, an O that was chosen at random, apart from its cell's others", "charges": [{"charge": "−2", "start": {"it_is": "an oxide ion", "its_anions": [{"atom": "O", "its_metals_(and_how_many_O_each_has)": "In at 2.11 Å (6 O), Zn at 2.12 Å (5 O), Ga at 2.12 Å (5 O), In at 2.16 Å (6 O)", "Bader_charge_e": -1.3}]}, "other_charges'_lowest_forms,_with_electrons_at_the_conduction_edge": {"0": {"away_Å": 1.2, "over_this_start,_with_that_move_but_no_barrier_eV": {"r²SCAN": 1.22, "HSE06": 1.6, "DD-PBE0": 2.42, "HISS": 2.49, "HSE06, relaxed": 1.65}}, "−1": {"away_Å": 0.3, "over_this_start,_with_that_move_but_no_barrier_eV": {"r²SCAN": 0.65, "HSE06": 1.08, "DD-PBE0": 1.5, "HISS": 1.6, "HSE06, relaxed": 1.1}}}, "search": "22 relaxations at neighbouring places, 23 NEBs and 20 saddles, some of which may be the same", "hops": [{"hop": "the spare oxide ion moves on", "the_spare's_place_moves,_whichever_O_takes_it,_by_Å": 4.66, "saddles_on_the_way": 2, "film's_change": {"furthest_move": "O by 2.24 Å", "move_over_0.5_Å": "5 O, 3 Zn and 1 In", "bonds_broken": "3 In–O, 2 Ga–O and 4 Zn–O", "bonds_made": "1 In–O, 2 Ga–O and 5 Zn–O"}, "saddle": {"its_unstable_mode_moves_most": "O", "moving_O's_metals": "Ga at 1.82 Å (5 O), Zn at 1.95 Å (5 O), Zn at 2.43 Å (5 O)", "atoms_within_3.5_Å_of_the_moving_O_xyz": "O 0.00 0.00 0.00; Ga -0.65 1.03 1.35; Zn -0.87 -1.40 -1.04; Zn 0.17 -1.53 1.88; O 0.88 0.26 2.39; O -2.11 1.74 0.14; In -1.34 1.75 -1.71; O -1.05 -2.57 0.73; O -0.96 -0.25 -2.70; Zn 2.59 0.74 1.39; O 2.47 -0.22 -1.85; O 0.73 -2.64 -1.47; O -2.15 0.32 2.29; O 0.63 2.14 -2.44; Ga 2.38 -1.96 -1.27; In -3.40 0.16 0.46; In 1.02 0.25 -3.34", "imaginary_wavenumber_cm⁻¹": 126}, "end": {"it_is": "an oxide ion", "its_anions": [{"atom": "O", "its_metals_(and_how_many_O_each_has)": "Ga at 1.90 Å (5 O), Ga at 1.93 Å (6 O), Zn at 1.98 Å (4 O)", "Bader_charge_e": -1.33}]}, "end_over_the_start_eV": {"r²SCAN": 0.31, "HSE06": 0.22, "DD-PBE0": 0.21, "HISS": 0.12, "HSE06, relaxed": 0.23}, "barrier_eV": {"r²SCAN": 0.91, "HSE06": 0.87, "DD-PBE0": 0.88, "HISS": 0.89, "HSE06, relaxed": 0.88}, "barrier's_range_across_methods": {"eV": 0.04, "percent_of_their_mean": 4}, "zero-point_change_eV": 0.01, "other_saddles_that_slow_it": [{"over_r²SCAN's_highest_eV": {"r²SCAN": -0.05, "HSE06": -0.09, "DD-PBE0": -0.09, "HISS": -0.11}, "imaginary_wavenumber_cm⁻¹": 61, "zero-point_change_eV": 0.03, "prefactor_THz": {"100 °C": 1.4, "250 °C": 1.7, "400 °C": 1.8}}], "rates": {"100 °C": {"prefactor_THz": 4.2, "log10_of_the_rate_per_second": {"r²SCAN": 0.1, "HSE06": 0.7, "DD-PBE0": 0.7, "HISS": 0.5, "HSE06, relaxed": 0.7}, "range_in_decades": 0.7}, "250 °C": {"prefactor_THz": 4.7, "log10_of_the_rate_per_second": {"r²SCAN": 3.6, "HSE06": 4.1, "DD-PBE0": 4.1, "HISS": 4.0, "HSE06, relaxed": 4.0}, "range_in_decades": 0.5}, "400 °C": {"prefactor_THz": 4.9, "log10_of_the_rate_per_second": {"r²SCAN": 5.5, "HSE06": 5.9, "DD-PBE0": 5.9, "HISS": 5.9, "HSE06, relaxed": 5.9}, "range_in_decades": 0.4}}, "notes": ["Its rates count the other saddle given too, while the barrier and the prefactor beside them are those of r²SCAN's highest alone. A height over it is from single points at both saddles, as the search left them, with spin tested only at a narrow gap. Relaxed HSE06 takes HSE06's."]}, {"hop": "the spare oxide ion moves on", "the_spare's_place_moves,_whichever_O_takes_it,_by_Å": 6.31, "saddles_on_the_way": 2, "film's_change": {"furthest_move": "O by 2.10 Å", "move_over_0.5_Å": "5 O and 2 Zn", "bonds_broken": "3 In–O, 1 Ga–O and 3 Zn–O", "bonds_made": "3 In–O, 2 Ga–O and 3 Zn–O"}, "saddle": {"its_unstable_mode_moves_most": "O", "moving_O's_metals": "Zn at 2.10 Å (5 O), In at 2.12 Å (6 O), In at 2.19 Å (6 O), In at 2.62 Å (6 O)", "atoms_within_3.5_Å_of_the_moving_O_xyz": "O 0.00 0.00 0.00; Zn -1.99 -0.62 0.21; In -0.05 0.88 -1.93; In 2.06 -0.27 0.70; In 0.21 -2.39 -1.04; O -1.32 -2.35 0.68; O -2.37 0.30 -1.49; O 2.14 1.77 0.59; Ga 0.54 2.54 1.17; O 2.19 -1.55 -0.97; O 0.02 -1.05 -2.76; O 1.32 -1.69 2.17; Ga -0.49 -2.00 2.29; O -2.83 0.66 1.37; O 2.15 1.07 -2.29; O -1.00 2.75 -1.86; O -1.29 3.04 1.09", "imaginary_wavenumber_cm⁻¹": 133}, "end": {"it_is": "an oxide ion", "its_anions": [{"atom": "O", "its_metals_(and_how_many_O_each_has)": "Ga at 1.82 Å (5 O), Ga at 1.90 Å (5 O), Zn at 1.90 Å (4 O)", "Bader_charge_e": -1.31}]}, "end_over_the_start_eV": {"r²SCAN": 0.6, "HSE06": 0.67, "DD-PBE0": 0.68, "HISS": 0.76, "HSE06, relaxed": 0.65}, "barrier_eV": {"r²SCAN": 0.99, "HSE06": 1.09, "DD-PBE0": 1.11, "HISS": 1.21, "HSE06, relaxed": 1.08}, "barrier's_range_across_methods": {"eV": 0.22, "percent_of_their_mean": 20}, "zero-point_change_eV": -0.03, "rates": {"100 °C": {"prefactor_THz": 95.0, "log10_of_the_rate_per_second": {"r²SCAN": 0.6, "HSE06": -0.7, "DD-PBE0": -1.0, "HISS": -2.3, "HSE06, relaxed": -0.5}, "range_in_decades": 2.9}, "250 °C": {"prefactor_THz": 89.0, "log10_of_the_rate_per_second": {"r²SCAN": 4.4, "HSE06": 3.5, "DD-PBE0": 3.3, "HISS": 2.3, "HSE06, relaxed": 3.6}, "range_in_decades": 2.1}, "400 °C": {"prefactor_THz": 87.0, "log10_of_the_rate_per_second": {"r²SCAN": 6.5, "HSE06": 5.8, "DD-PBE0": 5.6, "HISS": 4.9, "HSE06, relaxed": 5.9}, "range_in_decades": 1.6}}}], "barriers_of_the_other_hops_that_were_found,_in_r²SCAN_at_the_lower_cutoff_eV": [1.0, 1.01, 1.11, 1.6, 2.21], "notes": ["r²SCAN's search also met a minimum 0.59 eV under the start, with the defect 7.1 Å away and 6 of the atoms moved by over 0.5 Å.", "In r²SCAN, another charge's lowest form lies under the top of every hop that was found, so it may sooner change its charge. Doing so in place may take more."]}, {"charge": "0", "start": {"it_is": "a peroxide ion", "bonds": ["O–O at 1.486 Å"], "its_anions": [{"atom": "O", "its_metals_(and_how_many_O_each_has)": "Ga at 1.93 Å (4 O), Ga at 1.94 Å (4 O)", "Bader_charge_e": -0.76}, {"atom": "O", "its_metals_(and_how_many_O_each_has)": "In at 2.25 Å (6 O), Zn at 2.38 Å (5 O)", "Bader_charge_e": -0.69}]}, "other_charges'_lowest_forms,_with_electrons_at_the_conduction_edge": {"−1": {"away_Å": 1.1, "over_this_start,_with_that_move_but_no_barrier_eV": {"r²SCAN": -0.57, "HSE06": -0.52, "DD-PBE0": -0.92, "HISS": -0.89, "HSE06, relaxed": -0.55}}, "−2": {"away_Å": 1.2, "over_this_start,_with_that_move_but_no_barrier_eV": {"r²SCAN": -1.22, "HSE06": -1.6, "DD-PBE0": -2.42, "HISS": -2.49, "HSE06, relaxed": -1.65}}}, "search": "36 relaxations at neighbouring places, 18 NEBs and 21 saddles, some of which may be the same", "hops": [{"hop": "the O–O bond passes to another pair of O", "saddles_on_the_way": 1, "film's_change": {"furthest_move": "O by 0.90 Å", "move_over_0.5_Å": "2 O, 2 Zn and 1 In", "bonds_broken": "2 In–O and 1 Zn–O", "bonds_made": "1 In–O and 3 Zn–O"}, "saddle": {"its_unstable_mode_moves_most": "O", "bonds": ["O–O at 1.967 Å", "O–O at 2.008 Å"], "its_anions": [{"atom": "O", "its_metals_(and_how_many_O_each_has)": "Ga at 1.83 Å (4 O), Zn at 2.03 Å (5 O), In at 2.32 Å (6 O)", "Bader_charge_e": -1.05}, {"atom": "O", "its_metals_(and_how_many_O_each_has)": "Ga at 1.88 Å (4 O), Ga at 1.89 Å (4 O), Zn at 2.18 Å (4 O)", "Bader_charge_e": -1.1}, {"atom": "O", "its_metals_(and_how_many_O_each_has)": "Zn at 2.26 Å (5 O), In at 2.31 Å (6 O)", "Bader_charge_e": -0.66}], "moving_O's_metals": "Zn at 2.26 Å (5 O), In at 2.31 Å (6 O)", "atoms_within_3.5_Å_of_the_moving_O_xyz": "O 0.00 0.00 0.00; O 1.59 -0.30 1.11; O -1.65 0.87 -0.75; Zn 1.56 1.59 0.39; In 0.94 -0.56 -2.03; Ga -2.70 -0.36 0.23; Ga -1.14 2.50 0.01; Zn -0.36 -0.96 2.56; O 2.18 1.17 -1.37; O 0.11 2.49 1.34; Ga 1.95 -2.03 0.64; O 1.26 -2.39 -1.04; O 0.37 -2.53 1.56; In -0.72 -2.90 -0.35; O -2.24 -0.84 1.95; O -2.47 -1.87 -0.81; O 0.14 3.20 -1.16", "imaginary_wavenumber_cm⁻¹": 333}, "end": {"it_is": "a peroxide ion", "bonds": ["O–O at 1.527 Å"], "its_anions": [{"atom": "O", "its_metals_(and_how_many_O_each_has)": "Ga at 1.85 Å (4 O), Zn at 2.16 Å (5 O), In at 2.53 Å (6 O)", "Bader_charge_e": -0.79}, {"atom": "O", "its_metals_(and_how_many_O_each_has)": "Zn at 2.27 Å (5 O), In at 2.28 Å (6 O)", "Bader_charge_e": -0.67}]}, "end_over_the_start_eV": {"r²SCAN": 0.61, "HSE06": 0.6, "DD-PBE0": 0.6, "HISS": 0.62, "HSE06, relaxed": 0.6}, "barrier_eV": {"r²SCAN": 1.13, "HSE06": 1.49, "DD-PBE0": 1.55, "HISS": 1.79, "HSE06, relaxed": 1.48}, "barrier's_range_across_methods": {"eV": 0.66, "percent_of_their_mean": 45}, "zero-point_change_eV": -0.04, "rates": {"100 °C": {"prefactor_THz": 17.0, "log10_of_the_rate_per_second": {"r²SCAN": -2.0, "HSE06": -6.9, "DD-PBE0": -7.7, "HISS": -11.0, "HSE06, relaxed": -6.8}, "range_in_decades": 9.0}, "250 °C": {"prefactor_THz": 14.0, "log10_of_the_rate_per_second": {"r²SCAN": 2.3, "HSE06": -1.2, "DD-PBE0": -1.8, "HISS": -4.1, "HSE06, relaxed": -1.1}, "range_in_decades": 6.4}, "400 °C": {"prefactor_THz": 13.0, "log10_of_the_rate_per_second": {"r²SCAN": 4.7, "HSE06": 2.0, "DD-PBE0": 1.5, "HISS": -0.3, "HSE06, relaxed": 2.0}, "range_in_decades": 5.0}}}], "barriers_of_the_other_hops_that_were_found,_in_r²SCAN_at_the_lower_cutoff_eV": [1.2, 1.24, 1.33, 1.36, 1.93, 1.98, 2.03, 2.15], "notes": ["In r²SCAN, HSE06, DD-PBE0, HISS and relaxed HSE06, another charge's lowest form lies under the top of every hop that was found, so it may sooner change its charge in a film that has free electrons. Doing so in place may take more."]}], "note_on_the_runs": "A run of rough relaxations has up to four, with the time of all and the steps of the longest.", "run_times": ["rough r²SCAN relaxations of a search, in our DFT code, 15 runs (169 atoms): 364 to 2,064 s each on 4 vCPUs (AMD EPYC, Intel Xeon).", "rough r²SCAN bands, with their saddles and descents, in our DFT code, 41 runs (169 atoms): 177 to 4,269 s each on 4 vCPUs (AMD EPYC, Intel Xeon).", "r²SCAN saddle search and single point, in our DFT code, 3 runs (169 atoms): 239 to 345 s each on 8 vCPUs (AMD EPYC).", "single points in HSE06, DD-PBE0, HISS, with the search for lower states, in our DFT code, 3 runs (169 atoms): 693 to 1,084 s each on 16 vCPUs (AMD EPYC, Intel Xeon).", "HSE06 saddle search and single point, in our DFT code, 2 runs (169 atoms): 32 to 37 s each on one H100.", "r²SCAN relaxation and single point, in our DFT code, 3 runs (169 atoms): 203 to 336 s each on 8 vCPUs (AMD EPYC, Intel Xeon).", "single points in HSE06, DD-PBE0, HISS, with the search for lower states, in our DFT code, 3 runs (169 atoms): 38 to 40 s each on one H100.", "HSE06 relaxation and single point, in our DFT code (169 atoms): 600 s on 16 vCPUs (Intel Xeon).", "the whole cell's rough r²SCAN force constants, by finite differences, in our DFT code, 6 runs (169 atoms): 182 to 218 s each on one H100.", "HSE06 relaxation and single point, in our DFT code, 2 runs (169 atoms): 22 to 29 s each on one H100.", "HSE06 saddle search and single point, in our DFT code (169 atoms): 627 s on 16 vCPUs (AMD EPYC).", "single points in r²SCAN, HSE06, DD-PBE0, HISS, with the search for lower states, in our DFT code, 2 runs (169 atoms): 44 to 59 s each on one H100."]}